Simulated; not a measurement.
{"formula": "Nb7Te12", "space_group": "C2/m", "property": "orbital make-up of the electronic states", "method": {"name": "r²SCAN+rVV10, with Löwdin's projections of the states", "program": "our DFT code", "known_error": "In our tests on 61 crystals, our DFT code and VASP agreed within 0.05 eV on a centre and 1 point on a share nine times in ten, but another choice of orbitals often changes a share by 10 to 60% of itself, and typically moves a centre by 0.1 eV, or by 0.3 for an early metal's d and 0.7 for a metal's p."}, "notes": ["Our DFT code projects the states on free atoms' orbitals, made orthogonal by Löwdin's method, and our own script averages over energy, so counts and shares are approximate.", "A shell's centre is the mean energy of the middle 80% of its filled states, over all its element's atoms, and its marks are the means around their 10% and 90% points. Its count includes its share of the bonds, so a formally empty shell has one too.", "Energies are from the Fermi level, and states are counted down to −17 eV. A shell may have gaps between its marks, so its centre is a mean and needn't be a level. Weight in a distant band can pull a mark far out, and the centre too.", "Densities of states are of both spins, and are converged to about 5%, except beside narrow peaks and in dips. Those at the Fermi level are averaged over about 0.1 eV, so beside a steep edge they take in its tail.", "The rest of the states lies in shells that aren't named, such as most elements' outer s, or in no orbital, as between the atoms. Most metals' empty p shells aren't projected on, so their neighbours' counts and shares take in part of that weight.", "These states are calculated without spin–orbit coupling, which would split Te 5p.", "The remaining notes are on the crystal's structure and ground state.", "r²SCAN+rVV10 can give a metal moments that are too large, or that the real one lacks, and can choose the wrong order."], "caution": "The crystal's structure or ground state is in some doubt; see the notes after the results.", "structure": {"cell": {"a": 6.427, "b": 11.131, "c": 14.154, "beta": 98.71}, "sites": [["Nb", "2a", 0, 0, 0], ["Nb", "4i", 0.0831, 0, 0.2491], ["Nb", "8j", 0.084, 0.3334, 0.2518], ["Te", "4i", 0.2042, 0, 0.6199], ["Te", "4i", 0.3002, 0, 0.8777], ["Te", "8j", 0.2113, 0.1705, 0.1223], ["Te", "8j", 0.2077, 0.3345, 0.6198]], "relaxed_in": "r²SCAN+rVV10", "starting_structure": "a guess, made by putting other elements into a known structure and scaling its cell"}, "values": {"filled_shells": {"Nb 4d": {"electrons_per_atom": 4.4, "centre_eV": -2.2, "lower_mark_eV": -6.6, "upper_mark_eV": -0.3}, "Te 5s": {"electrons_per_atom": 1.7, "centre_eV": -11.33, "lower_mark_eV": -12.3, "upper_mark_eV": -8.1}, "Te 5p": {"electrons_per_atom": 4.2, "centre_eV": -3.02, "lower_mark_eV": -5.1, "upper_mark_eV": -1.1}}, "states_at_the_fermi_level_per_eV_per_atom": 0.53, "mean_states_per_eV_per_atom_in_ranges_from_the_fermi_level": {"−1.5 to 0 eV": 0.76, "−0.3 to 0 eV": 0.75, "0 to 0.3 eV": 0.38, "0 to 1.5 eV": 0.32}, "shares_at_the_fermi_level_percent": {"Nb 4d": 74, "Te 5p": 21, "Te 5s": 1, "the rest": 3}, "states_at_the_fermi_level_per_eV_per_atom_of_its_element": {"Nb 4d": 1.06, "Te 5s": 0.01, "Te 5p": 0.18}}, "ground_state": {"method": "r²SCAN+rVV10", "program": "our DFT code", "energy_above_hull_meV_per_atom": 15, "magnetic_order": "antiferromagnetic", "kind_of_order_is_decided_in_this_method": false}, "notes_on_the_results": {"notes": ["Within 1.5 eV of the Fermi level the density of states, per eV and atom and averaged over about 0.1 eV, is highest (1.08) at −1.25 eV. Within 1.5 eV of the Fermi level it is lowest (0.037) at +0.65 eV.", "The remaining notes are on the crystal's structure and ground state.", "The magnetic order is undecided, since the lowest states are too close to rank with confidence."]}, "run_times": {"this_property": ["Our DFT code, r²SCAN+rVV10 single point with density of states (38 atoms, 147 k-points, 432-point k-mesh for the density of states, spin-polarised): 20 min on 16 vCPUs (AMD EPYC)."]}}